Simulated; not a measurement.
{"formula": "LaPt2O4", "space_group": "I4_1/a", "property": "plasma frequency and Fermi velocity", "method": {"name": "r²SCAN", "program": "The DFT code and BoltzTraP2 26.3.1", "known_error": "In our tests on 28 metals, its plasma frequencies missed the measured ones by 13% in the median and were mostly too high, most of all in the magnets Fe and FeSn, at 1.7 and 2.6 times the measured."}, "notes": ["BoltzTraP2 interpolated the bands from 10133 irreducible k-points. The sums over the Fermi surface are at 300 K, without spin–orbit coupling. The plasma frequency is Drude's, unscreened. All electrons are taken to have one mean free path λ, which isn't calculated. Correlations that make electrons heavier are left out."], "values": {"plasma_frequency_eV": 2.76, "rms_fermi_velocity_1e5_m_per_s": 2.29, "resistivity_times_mean_free_path_1e-16_ohm_m2": 23.8, "lowest_plasma_frequency_eV": 0.63, "highest_plasma_frequency_eV": 3.35, "resistivity_times_mean_free_path_along_best_axis_1e-16_ohm_m2": 17.0, "resistivity_times_mean_free_path_along_worst_axis_1e-16_ohm_m2": 122}, "structure": {"origin_choice": 2, "cell": {"a": 5.948, "c": 10.41}, "sites": [["La", "4a", 0, 0.25, 0.125], ["Pt", "8d", 0, 0, 0.5], ["O", "16f", 0.153, 0.0444, 0.3281]], "relaxed_in": "r²SCAN", "starting_structure": "a guess, made by putting other elements into another crystal's structure, and relaxing or resizing it with learned potentials"}, "ground_state": {"method": "r²SCAN", "program": "dft", "energy_above_hull_meV_per_atom": 0, "magnetic_order": "none"}, "notes_on_the_results": {"notes": ["The plasma frequency is 3.35 eV in the ab plane and 0.63 along c, with a root mean square of 2.76. On their own k-mesh, these sums have 0.73 states per eV and atom at the Fermi level.", "The resistivity times λ is 17.0 × 10⁻¹⁶ Ω m² in the ab plane and 122 along c, with a harmonic mean of 23.8."]}, "run_times": {"this_property": ["r²SCAN single point with band energies, 31 runs (14 atoms, 245 k-points): from 8 s (bands at 67 k-points) to 37 s (bands at 676 k-points) on 16 vCPUs, summing to 12 min.", "BoltzTraP2, band interpolation and Boltzmann transport, 4 runs (14 atoms, 5 bands): from 5 s (67 irreducible k-points) to 10 s (1,234 irreducible k-points) on 4 vCPUs (AMD EPYC), summing to 27 s.", "BoltzTraP2, band interpolation and Boltzmann transport, 2 runs (14 atoms, 5 bands): 39 s (3,473 irreducible k-points) and 5.8 min (10,133 irreducible k-points) on 32 vCPUs (AMD EPYC).", "Together these used 6.6 vCPU-hours."]}}